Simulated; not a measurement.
{"formula": "Ra2HgF8", "space_group": "Immm", "property": "plasma frequency and Fermi velocity", "method": {"name": "r²SCAN", "program": "The DFT code and BoltzTraP2 26.3.1", "known_error": "In our tests on 28 metals, its plasma frequencies missed the measured ones by 13% in the median and were mostly too high, most of all in the magnets Fe and FeSn, at 1.7 and 2.6 times the measured."}, "notes": ["BoltzTraP2 interpolated the bands from 484 irreducible k-points. The sums over the Fermi surface are at 300 K, without spin–orbit coupling. The plasma frequency is Drude's, unscreened. All electrons are taken to have one mean free path λ, which isn't calculated. Correlations that make electrons heavier are left out.", "These are the figures of the magnetic order that is given, and can change much with that order.", "The remaining notes are on the crystal's structure and ground state.", "Nearly all the compounds of Ra from which the hull is built are copies of like elements' compounds, so a missing competing phase is likelier than usual.", "Without a U, r²SCAN can turn an insulating oxide or halide with moments into a metal.", "r²SCAN can give a metal moments that are too large, or that the real one lacks, and can choose the wrong order."], "caution": "Some of these results are doubtful; see the notes after them.", "structure": {"cell": {"a": 4.784, "b": 5.442, "c": 13.838}, "sites": [["Ra", "4i", 0, 0, 0.3324], ["Hg", "2a", 0, 0, 0], ["F", "4h", 0, 0.2639, 0.5], ["F", "4j", 0.5, 0, 0.2282], ["F", "8l", 0, 0.2415, 0.1087]], "relaxed_in": "r²SCAN", "starting_structure": "a guess, made by putting other elements into another crystal's structure, with its cell estimated from like compounds, by learned potentials and a fit to DFT's volumes"}, "values": {"plasma_frequency_eV": 0.93, "rms_fermi_velocity_1e5_m_per_s": 0.82, "resistivity_times_mean_free_path_1e-16_ohm_m2": 71.9, "lowest_plasma_frequency_eV": 0.12, "highest_plasma_frequency_eV": 1.59, "resistivity_times_mean_free_path_along_best_axis_1e-16_ohm_m2": 28.4, "resistivity_times_mean_free_path_along_worst_axis_1e-16_ohm_m2": 664, "spin_polarisation_of_current_percent": -74}, "ground_state": {"method": "r²SCAN", "program": "dft", "energy_above_hull_meV_per_atom": 15, "magnetic_order": "ferromagnetic", "kind_of_order_is_decided_in_this_method": false}, "notes_on_the_results": {"notes": ["The plasma frequency is 1.59 eV along b, 0.27 along c and 0.12 along a, with a root mean square of 0.93.", "The resistivity times λ is 28.4 × 10⁻¹⁶ Ω m² along b, 198 along c and 664 along a, with a harmonic mean of 71.9.", "The mean plasma frequency is 0.33 eV for the majority spin and 0.87 eV for the minority spin, which add in squares. In these sums the two spins have 0.69 and 0.12 states per eV and atom, with root-mean-square velocities of 0.32 and 1.97 × 10⁵ m/s. With one relaxation time, the current's spin polarisation is 74%, in favour of the minority spin.", "A plasma frequency under 0.2 eV may be mostly the k-mesh's noise.", "Its free electrons move almost only along one direction. Such a metal often opens a gap by a Peierls distortion, which needs a larger cell or less symmetry than the relaxation allows.", "The remaining notes are on the crystal's structure and ground state.", "The magnetic order is undecided, since the lowest states are too close to rank with confidence."]}, "run_times": {"this_property": ["r²SCAN single point with band energies, 5 runs (11 atoms, 480 k-points, spin-polarised): from 30 s (bands at 79 k-points) to 82 s (bands at 320 k-points) on 16 vCPUs, summing to 4.4 min.", "BoltzTraP2, band interpolation and Boltzmann transport, 3 runs (11 atoms, 3 bands): from 2 s (79 irreducible k-points) to 3 s (484 irreducible k-points) on 4 vCPUs (AMD EPYC), summing to 8 s.", "Together these used 71 vCPU-minutes."]}}